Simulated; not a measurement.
{"formula": "Ti3Rh12Sn", "space_group": "P4/mmm", "property": "plasma frequency and Fermi velocity", "method": {"name": "r²SCAN", "program": "The DFT code and BoltzTraP2 26.3.1", "known_error": "In our tests on 28 metals, its plasma frequencies missed the measured ones by 13% in the median and were mostly too high, most of all in the magnets Fe and FeSn, at 1.7 and 2.6 times the measured."}, "notes": ["BoltzTraP2 interpolated the bands from 598 irreducible k-points. The sums over the Fermi surface are at 300 K, without spin–orbit coupling. The plasma frequency is Drude's, unscreened. All electrons are taken to have one mean free path λ, which isn't calculated. Correlations that make electrons heavier are left out."], "structure": {"cell": {"a": 3.848, "c": 15.391}, "sites": [["Ti", "1a", 0, 0, 0], ["Ti", "2g", 0, 0, 0.249], ["Rh", "1c", 0.5, 0.5, 0], ["Rh", "1d", 0.5, 0.5, 0.5], ["Rh", "2h", 0.5, 0.5, 0.2457], ["Rh", "4i", 0, 0.5, 0.1229], ["Rh", "4i", 0, 0.5, 0.3677], ["Sn", "1b", 0, 0, 0.5]], "relaxed_in": "r²SCAN", "starting_structure": "a guess, made by putting other elements into another crystal's structure, and relaxing or resizing it with learned potentials"}, "values": {"plasma_frequency_eV": 4.4, "rms_fermi_velocity_1e5_m_per_s": 3.56, "resistivity_times_mean_free_path_1e-16_ohm_m2": 10.0, "lowest_plasma_frequency_eV": 3.4, "highest_plasma_frequency_eV": 4.82, "resistivity_times_mean_free_path_along_best_axis_1e-16_ohm_m2": 8.49, "resistivity_times_mean_free_path_along_worst_axis_1e-16_ohm_m2": 15.8}, "ground_state": {"method": "r²SCAN", "program": "dft", "energy_above_hull_meV_per_atom": 2, "magnetic_order": "none"}, "notes_on_the_results": {"notes": ["The plasma frequency is 4.82 eV in the ab plane and 3.40 along c, with a root mean square of 4.40. On their own k-mesh, these sums have 0.83 states per eV and atom at the Fermi level.", "The resistivity times λ is 8.49 × 10⁻¹⁶ Ω m² in the ab plane and 15.8 along c, with a harmonic mean of 10.0."]}, "run_times": {"this_property": ["r²SCAN single point with band energies, 7 runs (16 atoms, 196 k-points): from 15 s (bands at 45 k-points) to 52 s (bands at 320 k-points) on 16 vCPUs, summing to 3.7 min.", "BoltzTraP2, band interpolation and Boltzmann transport, 4 runs (16 atoms, 18 bands): from 3 s (45 irreducible k-points) to 7 s (598 irreducible k-points) on 4 vCPUs (Intel Xeon), summing to 18 s.", "Together these used 61 vCPU-minutes."]}}